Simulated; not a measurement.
{"title": "Ordered monolayers of R–PO(OH)₂ (R = 1H,1H,2H,2H-perfluorodecyl) on bare Ag(111)", "method": "Plane-wave PAW DFT in VASP 6.6.1, at 0 K with no vibrations. rev-vdW-DF2 relaxed the structures, and r²SCAN+rVV10, optB88-vdW and BEEF-vdW are single points on those. The three vdW-DFs use VASP's recommended PAW datasets at 500 eV, and r²SCAN+rVV10 harder ones at 600 eV. The single points have real-space projectors, a dipole correction and on a metal a finer mesh of k-points than the relaxations. Smearing is Gaussian, of 0.15 eV on a metal and otherwise 0.03, and energies are extrapolated to none. At each density, rigid molecules with extended chains were packed from random starts, the learned potential PET-MAD-S with D3 relaxed and varied the best of those, and DFT relaxed the lowest few. The free molecule is the lowest of up to four conformers, with its chain extended. A second search on the potential began from the lowest arrangements of the heads and their protons that it had found with ethyl tails.", "known_errors": "This kind of calculation missed our marks against measured monolayers, each of which was compared at its measured density, or else at the one with the lowest energy per molecule. For 33 layers the change of work function was off by 0.5 to 0.6 eV (69 to 87%, by the functional), mostly too negative, which is about as poor as guessing one value. Only 8 of those were measured from a clean face, and there rev-vdW-DF2 was off by 0.4 eV (56%). The tilts of 22 were off by 23° (109%), mostly too large. The thicknesses of 13 were off by 18%, and the densities of 18 by 19%, both mostly too small. The energies are unchecked. A second, harder search of 55 random layers found a packing over 0.1 eV lower for 3 of them, by up to 0.3 eV (16%). It moved their changes of work function, which depend strongly on the packing, by about 0.14 eV (12%) on average, and by up to 1.6 eV. Finer k-points moved 16 layers' energies by at most 0.02 eV (0.3% on average). The layer is a perfect crystal with at most three molecules in its cell, on a flat face. So small a cell can space the heads unevenly, which overstates a layer's crowding. A real layer has disordered chains, domains and pinholes, and may rebuild the face, as thiolates do on Cu, Ag and Au by binding adatoms. The search started from the stated form of the head, with acidic protons free to move, so another form may be lower. No barrier to forming the layer, or to its falling apart, was calculated. The energies leave out the entropy that a gas loses on binding, and any solvent, so they don't by themselves say which density forms. ", "face": {"name": "bare Ag(111)", "made": "The slab was cut from the bulk crystal, with 4 atomic layers. The lowest 2 are held at the bulk's places. It keeps the lattice constants of r²SCAN+rVV10, and was relaxed again in each layer's own cell."}, "molecule": {"formula": "C₁₀H₆F₁₇O₃P", "smiles": "OP(=O)(O)CCC(F)(F)C(F)(F)C(F)(F)C(F)(F)C(F)(F)C(F)(F)C(F)(F)C(F)(F)F", "R": "1H,1H,2H,2H-perfluorodecyl"}, "equation": "R–PO(OH)₂ → RPO₃H* + ½ H₂", "notation": "* marks what is on the face, and a negative energy is downhill from the clean face and the gas. A tilt is from the face's normal, and the thickness runs from the clean face's highest atom to each molecule's highest, both other than H, and is averaged over the cell's molecules. The change of work function is that of the vacuum level over the face, against that under the slab.", "layers": [{"molecules_per_nm²": 3.47, "area_per_molecule_Å²": 28.8, "molecules_in_the_cell": 1, "k_points": "7×8", "energy_of_the_equation_per_molecule_eV": {"rev-vdW-DF2": -1.71, "r²SCAN+rVV10": -2.2, "optB88-vdW": -2.36, "BEEF-vdW": -1.58}, "energy_per_area_in_rev-vdW-DF2_eV_per_nm²": -5.9, "change_of_work_function_eV": {"rev-vdW-DF2": 1.18, "r²SCAN+rVV10": 1.25, "optB88-vdW": 1.22, "BEEF-vdW": 1.42}, "work_function_of_the_clean_slab_eV": {"rev-vdW-DF2": 4.81, "r²SCAN+rVV10": 4.56, "optB88-vdW": 4.82, "BEEF-vdW": 4.68}, "tilt_of_each_tail_degrees": [34], "thickness_Å": 15.3, "gauche_bonds_within_the_cell's_tails": 0, "each_molecule's_bonds_to_the_face_Å": ["O–Ag 2.29, O–Ag 2.31, O–Ag 2.57"], "packings_relaxed_with_the_potential": 236, "DFT's_other_packings_above_it_eV_per_molecule": [0.11, 0.17]}, {"molecules_per_nm²": 2.78, "area_per_molecule_Å²": 36.0, "molecules_in_the_cell": 1, "k_points": "6×9", "energy_of_the_equation_per_molecule_eV": {"rev-vdW-DF2": -1.69, "r²SCAN+rVV10": -2.15, "optB88-vdW": -2.32, "BEEF-vdW": -1.6}, "energy_per_area_in_rev-vdW-DF2_eV_per_nm²": -4.7, "change_of_work_function_eV": {"rev-vdW-DF2": 0.92, "r²SCAN+rVV10": 0.95, "optB88-vdW": 0.95, "BEEF-vdW": 1.09}, "work_function_of_the_clean_slab_eV": {"rev-vdW-DF2": 4.77, "r²SCAN+rVV10": 4.53, "optB88-vdW": 4.79, "BEEF-vdW": 4.65}, "tilt_of_each_tail_degrees": [49], "thickness_Å": 13.0, "gauche_bonds_within_the_cell's_tails": 0, "each_molecule's_bonds_to_the_face_Å": ["O–Ag 2.32, O–Ag 2.36"], "packings_relaxed_with_the_potential": 236, "DFT's_other_packings_above_it_eV_per_molecule": [0.0, 0.01, 0.05]}, {"molecules_per_nm²": 2.32, "area_per_molecule_Å²": 43.2, "molecules_in_the_cell": 1, "k_points": "5×8", "energy_of_the_equation_per_molecule_eV": {"rev-vdW-DF2": -1.63, "r²SCAN+rVV10": -2.07, "optB88-vdW": -2.23, "BEEF-vdW": -1.52}, "energy_per_area_in_rev-vdW-DF2_eV_per_nm²": -3.8, "change_of_work_function_eV": {"rev-vdW-DF2": 0.79, "r²SCAN+rVV10": 0.82, "optB88-vdW": 0.81, "BEEF-vdW": 0.94}, "work_function_of_the_clean_slab_eV": {"rev-vdW-DF2": 4.78, "r²SCAN+rVV10": 4.53, "optB88-vdW": 4.8, "BEEF-vdW": 4.65}, "tilt_of_each_tail_degrees": [58], "thickness_Å": 11.4, "gauche_bonds_within_the_cell's_tails": 0, "each_molecule's_bonds_to_the_face_Å": ["O–Ag 2.33, O–Ag 2.36, O–Ag 2.52"], "packings_relaxed_with_the_potential": 239, "DFT's_other_packings_above_it_eV_per_molecule": [0.12, 0.13, 0.18]}], "between_the_densities": {"molecules_per_nm²_with_the_lowest_energy_per_molecule": {"rev-vdW-DF2": 3.47, "r²SCAN+rVV10": 3.47, "optB88-vdW": 3.47, "BEEF-vdW": 2.78}, "one_density_is_within_0.05_eV_of_the_lowest_in_every_method": true, "energy_of_each_added_molecule_eV": {"from 2.32 to 2.78 per nm²": {"rev-vdW-DF2": -2.0, "r²SCAN+rVV10": -2.5, "optB88-vdW": -2.8, "BEEF-vdW": -2.0}, "from 2.78 to 3.47 per nm²": {"rev-vdW-DF2": -1.8, "r²SCAN+rVV10": -2.4, "optB88-vdW": -2.5, "BEEF-vdW": -1.5}}, "note": "An added molecule's energy is a small difference between two layers, which magnifies their errors several times."}, "structure_of_one_layer": {"molecules_per_nm²": 3.47, "cell_Å": [[-5.765, 0.0, 0.0], [0.0, -4.993, 0.0], [0.0, 0.0, 42.0]], "atoms_Å": ["Ag -2.88 -3.33 1.00 held", "Ag -1.44 -4.16 3.35 held", "Ag 0.00 -4.97 5.72", "Ag -4.33 -0.80 8.02", "Ag 0.00 -3.33 1.00 held", "Ag -4.32 -4.16 3.35 held", "Ag -2.89 -4.97 5.73", "Ag -1.44 -0.82 8.04", "Ag -1.44 -0.83 1.00 held", "Ag 0.00 -1.66 3.35 held", "Ag -4.32 -2.48 5.73", "Ag -2.85 -3.32 8.08", "Ag -4.32 -0.83 1.00 held", "Ag -2.88 -1.66 3.35 held", "Ag -1.44 -2.48 5.72", "Ag -0.01 -3.32 8.06", "O -4.66 -0.98 10.30", "P -4.11 -2.30 10.86", "O -2.78 -2.79 10.31", "O -5.26 -3.41 10.58", "C -4.00 -2.10 12.65", "C -5.33 -1.63 13.27", "C -5.12 -1.19 14.70", "F -4.24 -0.11 14.74", "F -4.55 -2.20 15.43", "C -6.44 -0.75 15.41", "F -6.91 0.36 14.73", "F -7.35 -1.76 15.24", "C -6.33 -0.41 16.93", "F -5.43 0.61 17.07", "F -5.87 -1.51 17.58", "C -7.68 0.03 17.62", "F -8.15 1.14 16.99", "F -8.58 -0.99 17.47", "C -7.55 0.34 19.16", "F -7.09 -0.77 19.79", "F -6.65 1.36 19.32", "C -8.90 0.77 19.85", "F -9.82 -0.23 19.68", "F -9.36 1.91 19.24", "C -8.78 1.06 21.39", "F -8.34 -0.06 22.03", "F -7.88 2.07 21.58", "C -10.11 1.49 22.08", "F -10.63 2.60 21.52", "F -11.03 0.50 22.02", "F -9.84 1.75 23.38", "H -4.96 -4.38 10.61", "H -3.21 -1.35 12.82", "H -3.66 -3.05 13.11", "H -6.07 -2.45 13.25", "H -5.75 -0.79 12.70"]}, "run_times": ["rev-vdW-DF2 relaxation of a molecule in VASP, with the learned potential PET-MAD-S choosing the steps, 3 runs (37 atoms): 749 to 2,086 s each on 32 vCPUs (AMD EPYC).", "single points of a molecule in VASP, in rev-vdW-DF2, optB88-vdW, BEEF-vdW (37 atoms): 1,159 s on 32 vCPUs (AMD EPYC).", "single points of a molecule in VASP, in r²SCAN+rVV10 (37 atoms): 684 s on 32 vCPUs (AMD EPYC).", "rev-vdW-DF2 relaxation of a molecule in VASP, with the learned potential PET-MAD-S choosing the steps (2 atoms): 160 s on 8 vCPUs (AMD EPYC).", "single points of a molecule in VASP, in rev-vdW-DF2, optB88-vdW, BEEF-vdW (2 atoms): 206 s on 8 vCPUs (AMD EPYC).", "single points of a molecule in VASP, in r²SCAN+rVV10 (2 atoms): 183 s on 8 vCPUs (AMD EPYC).", "search over packings with the learned potential PET-MAD-S and D3, 18 runs (28 to 60 atoms): 164 to 568 s each on 16 vCPUs (AMD EPYC, Intel Xeon).", "rev-vdW-DF2 relaxation in VASP, with the learned potential PET-MAD-S choosing the steps, 12 runs (52 to 60 atoms): 1,092 to 2,967 s each on 32 vCPUs (AMD EPYC, Intel Xeon).", "rev-vdW-DF2 relaxation in VASP, with the learned potential PET-MAD-S choosing the steps, 7 runs (16 to 24 atoms): 443 to 1,171 s each on 16 vCPUs (AMD EPYC).", "single points in VASP, in rev-vdW-DF2, optB88-vdW, BEEF-vdW, 3 runs (52 to 60 atoms): 1,255 to 2,039 s each on 32 vCPUs (AMD EPYC).", "single points in VASP, in r²SCAN+rVV10, 6 runs (16 to 60 atoms): 882 to 4,785 s each on 32 vCPUs (AMD EPYC).", "single points in VASP, in rev-vdW-DF2, with spin, 3 runs (52 to 60 atoms): 504 to 718 s each on 32 vCPUs (AMD EPYC).", "single points in VASP, in rev-vdW-DF2, optB88-vdW, BEEF-vdW, 3 runs (16 to 24 atoms): 939 to 2,822 s each on 16 vCPUs (AMD EPYC)."]}